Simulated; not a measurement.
{"material": "P4/ncc Sr₃SiO₅(100) on P-3m1 SrMg₂As₂(10-11)", "family": "junctions of semiconductors and insulators", "design": {"substrate": "SrMg2As2", "film": "Sr3SiO5", "fit": 1}, "method": "One abrupt interface between two stoichiometric slabs in vacuum, at 0 K, with the film strained to the substrate. Indices are on the axes of each space group's standard setting. Each crystal was relaxed beforehand in r²SCAN+rVV10 in VASP. The learned potential PET-MAD ranked its faces and endings, and with D3 chose the arrangement, and but for magnetic metals and some other magnets set the film's thinning and inner displacements and each slab's far face, which DFT holds as they are. r²SCAN+rVV10 in our DFT code (PAW, 480 eV, dipole correction) relaxed up to 6 Å on each side of the interface, and the same atoms of each slab alone, for up to three pairs of endings. The values are those of the pair with the highest work of separation less the cost of its two cuts, which is the potential's less what the bare slabs gain in DFT. Band edges are those of the unstrained bulk crystals in HSE06, plus any spin–orbit shift from r²SCAN in VASP, lined up by the atoms' potentials in each slab's middle, and followed to the interface along any field there.", "check_against_measurements": {"summary": "The valence offsets were compared with published measurements on 103 pairs, whatever face was measured, and the conduction offsets on 40, many of them derived from measured gaps. They were 0.91 and 0.93 eV off (root mean square). Half of the valence offsets were within 0.38 eV, but 19 missed by over 1 eV, and the worst by 3.9 eV. Sorted afterwards, those with a face that is said to be made neutral by a partly filled plane, or with a warning of a field, did no better than predicting no change, and those with a gap of over 6 eV were about 1.2 eV off. The work and the dipole are unchecked. About a fifth of the library was added after this comparison: most of its magnets, ordered alloys and semimetals, every crystal of over 24 atoms, and those with Pr, Nd or a noble gas.", "properties": {"valence offset": {"bar": "missed, with a mean error in a change of 0.92 eV, against a bar of 0.35 and 1.76 for predicting no change", "least_change_taken_as_resolved": "0.95 eV"}, "conduction offset": {"bar": "missed, with a mean error in a change of 0.70 eV, against a bar of 0.35 and 1.42 for predicting no change", "least_change_taken_as_resolved": "0.95 eV"}}}, "warnings": ["Only those faces of Sr₃SiO₅ that have small cells were tried, so it may have one of lower energy.", "Nothing tests how far the two crystals would react in time, or whether this interface could be grown. Other faces, endings or oxygen contents can give very different values."], "caution": "Some of these results are doubtful; see the notes after them.", "substrate": {"formula": "SrMg2As2", "space_group": "P-3m1", "lattice_lengths_A": [4.402, 4.402, 7.389], "face": "(10-11)", "cells_in_the_ending": 1, "outer_planes_before_relaxing": "Mg, SrAs at 0.9 Å, As at 1.2 Å, Mg at 2.0 Å", "on_the_relaxed_bare_face": "each element's outermost atom lies at a depth of 0.0 Å for Mg, 0.4 Å for As and 0.7 Å for Sr", "hse06_gap_eV": 1.86, "r2scan_rvv10_gap_without_spin_orbit_coupling_eV": 1.7, "spin_orbit_coupling_included": true, "bare_ionisation_energy_eV": 4.02, "bare_electron_affinity_eV": 2.16}, "film": {"formula": "Sr3SiO5", "space_group": "P4/ncc", "lattice_lengths_A": [6.902, 6.902, 10.787], "face": "(100)", "cells_in_the_ending": 1, "outer_planes_before_relaxing": "Sr₂O₂, O₂ at 0.6 Å, Sr₂Si₂O₂ at 1.3 Å, O₂ at 2.0 Å", "on_the_relaxed_bare_face": "each element's outermost atom lies at a depth of 0.0 Å for Sr, 0.3 Å for O and 1.2 Å for Si", "note": "The lattice lengths are the unstrained crystal's, and the bare levels the strained film's.", "hse06_gap_eV": 5.61, "r2scan_rvv10_gap_without_spin_orbit_coupling_eV": 4.64, "spin_orbit_coupling_included": true, "bare_ionisation_energy_eV": 4.35, "bare_electron_affinity_eV": -1.26}, "fit": "2 cells of Sr₃SiO₅(100) on 4 of SrMg₂As₂(10-11), with [001] along [01-1-1], in 146.4 Å² and 336 atoms; the film is strained by +0.6% and −2.2% in the plane and +0.9% along its normal", "values": {"valence_offset_eV": -2.73, "conduction_offset_eV": 1.02, "work_of_separation_J_per_m2": 1.09, "shortest_distance_across_A": 1.96, "interface_dipole_eV": -2.4, "alignment": "straddling (type I), with the lower conduction edge in SrMg₂As₂ and the higher valence edge in SrMg₂As₂"}, "standard_errors": {}, "definitions": {"valence_offset_eV": "The film's valence edge less the substrate's.", "conduction_offset_eV": "The film's conduction edge less the substrate's.", "work_of_separation_J_per_m2": "The energy to part the interface into two relaxed slabs, with the film still strained.", "shortest_distance_across_A": "The shortest distance between an atom of the substrate and one of the film.", "interface_dipole_eV": "How far joining raises the film's levels against the substrate's, from where a common vacuum level puts them."}, "search": ["the learned potential PET-MAD, with D3's dispersion, relaxed 48 placings of 3 pairs of endings, and has a work of separation of 1.18 J/m² for this one", "SrMg₂As₂ ends, before relaxing and in one cell of its face, in Mg, SrAs at 0.9 Å, As at 1.2 Å, Mg at 2.0 Å", "Sr₃SiO₅ ends, before relaxing and in one cell of its face, in Sr₂O₂, O₂ at 0.6 Å, Sr₂Si₂O₂ at 1.3 Å, O₂ at 2.0 Å"], "other_endings": ["in the same DFT with Sr₃SiO₅ ending in Sr, SrO₂ at 1.0 Å, O₂ at 1.4 Å, Sr₂Si₂O₂ at 2.2 Å (the cut goes through a plane of Sr₂O₂, and leaves it partly filled, with Sr), which ranks 0.21 J/m² behind: valence offset −1.80 eV, conduction offset +1.96 eV, dipole −2.19 eV and work of separation 0.94 J/m², with a bare ionisation energy of 3.62 eV for Sr₃SiO₅ and O–Mg nearest across (its joined cell's furthest atom, of Mg, moved 1.24 Å; less sure, for states deep in a bare slab's gap and a rearranged joined cell)", "in the same DFT with Sr₃SiO₅ ending in Sr₂, O₂ at 1.1 Å, O₂ at 1.4 Å, Sr₂Si₂O₂ at 2.2 Å, which ranks 0.34 J/m² behind: valence offset −1.12 eV, conduction offset +2.63 eV, dipole −2.46 eV and work of separation 0.83 J/m², with a bare ionisation energy of 2.68 eV for Sr₃SiO₅ and O–Mg nearest across (its joined cell's furthest atom, of Mg, moved 1.96 Å; less sure, for states deep in a bare slab's gap and a rearranged joined cell)"], "bonding": "shortest distance across 1.96 Å (O–Mg, the film's atom first); contacts within 1.17 times their covalent radii and 0.7 Å of both atoms' shortest: O–Mg 4.8 per nm² at 1.96–2.17 Å, O–Sr 0.7 per nm² at 2.75 Å, Sr–As 6.1 per nm² at 2.85–3.56 Å, Sr–Sr 0.7 per nm² at 3.48 Å, Sr–Mg 0.7 per nm² at 3.65 Å", "structure": {"cell_A": [[-6.603, 8.314, 0.0], [-11.005, -8.314, 0.0], [0.0, 0.0, 53.76]], "symbols": "Mg As Sr As Mg Mg As Sr As Mg Mg As Sr As Mg Mg As Sr As Mg Mg As Sr As Mg Mg As Sr As Mg Mg As Sr As Mg Mg As Sr As Mg Mg As Sr As Mg Mg As Sr As Mg Mg As Sr As Mg Mg As Sr As Mg Mg As Sr As Mg Mg As Sr As Mg Mg As Sr As Mg Mg As Sr As Mg Mg As Sr As Mg Mg As Sr As Mg Mg As Sr As Mg Mg As Sr As Mg Mg As Sr As Mg Mg As Sr As Mg Mg As Sr As Mg Mg As Sr As Mg Sr Sr O O O O Sr Sr Si Si O O O O O O Sr Sr Sr Sr O O O O Sr Sr Si Si O O O O O O Sr Sr Sr Sr O O O O Sr Sr Si Si O O O O O O Sr Sr Sr Sr O O O O Sr Sr Si Si O O O O O O Sr Sr Sr Sr O O O O Sr Sr Si Si O O O O O O Sr Sr Sr Sr O O O O Sr Sr Si Si O O O O O O Sr Sr Sr Sr O O O O Sr Sr Si Si O O O O O O Sr Sr Sr Sr O O O O Sr Sr Si Si O O O O O O Sr Sr Sr Sr O O O O Sr Sr Si Si O O O O O O Sr Sr Sr Sr O O O O Sr Sr Si Si O O O O O O Sr Sr Sr Sr O O O O Sr Sr Si Si O O O O O O Sr Sr Sr Sr O O O O Sr Sr Si Si O O O O O O Sr Sr", "substrate_atoms": 120, "positions_from_the_learned_potential_A": [[-11.01, 4.29, 6.92], [-6.6, -2.72, 7.33], [-4.4, -0.38, 7.6], [-11.01, 1.86, 7.83], [-13.21, 3.1, 8.67], [-6.6, -2.3, 9.98], [-4.4, -0.98, 10.73], [-11.01, 1.33, 11.0], [-6.6, -4.69, 11.27], [-11.0, 4.93, 11.99], [-4.4, -0.53, 13.38], [-11.0, 0.76, 14.14], [-13.21, 3.07, 14.38], [-4.4, -2.94, 14.62], [-6.6, -1.64, 15.38], [-11.0, 1.21, 16.77], [-13.21, 2.51, 17.52], [-11.0, 4.82, 17.77], [-6.6, -1.19, 18.01], [-13.21, 0.11, 18.77], [-13.21, 2.96, 20.15], [-10.98, 4.29, 20.86], [-6.62, -1.79, 21.15], [-13.2, 0.53, 21.33], [-10.96, 1.85, 21.99], [-10.87, 4.65, 23.53], [-6.62, -2.45, 24.16], [-12.96, 0.01, 24.28], [-10.9, 2.21, 24.49], [-13.01, 3.35, 25.24], [-6.6, 4.29, 6.92], [-8.8, 5.59, 7.33], [-6.6, 7.93, 7.6], [-6.6, 1.86, 7.83], [-8.8, 3.1, 8.67], [-8.8, 6.01, 9.98], [-6.6, 7.33, 10.73], [-6.6, 1.33, 11.0], [-8.8, 3.62, 11.27], [-6.6, 4.93, 11.99], [-6.6, 7.78, 13.38], [-6.6, 0.76, 14.14], [-8.8, 3.07, 14.38], [-6.6, 5.38, 14.62], [-2.2, -1.64, 15.38], [-6.6, 1.21, 16.77], [-8.8, 2.51, 17.52], [-6.6, 4.82, 17.77], [-2.2, -1.19, 18.01], [-8.8, 0.11, 18.77], [-8.8, 2.96, 20.15], [-6.63, 4.27, 20.91], [-8.82, 6.6, 21.16], [-8.77, 0.53, 21.39], [-6.63, 1.87, 22.21], [-6.78, 4.7, 23.49], [-8.83, 6.13, 24.56], [-8.76, 0.04, 24.73], [-6.64, 2.42, 24.88], [-6.92, 5.64, 26.31], [-13.21, -4.02, 6.92], [-15.41, -2.72, 7.33], [-13.21, -0.38, 7.6], [-2.2, 1.86, 7.83], [-4.4, 3.1, 8.67], [-15.41, -2.3, 9.98], [-13.21, -0.98, 10.73], [-2.2, 1.33, 11.0], [-4.4, 3.62, 11.27], [-13.21, -3.39, 11.99], [-13.21, -0.53, 13.38], [-2.2, 0.76, 14.14], [-4.4, 3.07, 14.38], [-13.21, -2.94, 14.62], [-15.41, -1.64, 15.38], [-2.2, 1.21, 16.77], [-4.4, 2.51, 17.52], [-13.21, -3.5, 17.77], [-15.41, -1.19, 18.01], [-4.4, 0.11, 18.77], [-4.4, 2.96, 20.15], [-13.19, -4.02, 20.92], [-15.42, -1.77, 21.16], [-4.45, 0.54, 21.39], [-2.24, 1.84, 22.04], [-13.02, -3.64, 23.62], [-15.49, -2.27, 24.3], [-4.6, -0.1, 24.53], [-2.27, 2.25, 24.54], [-4.38, 3.62, 25.27], [-8.81, -4.02, 6.92], [-11.01, -2.72, 7.33], [-8.81, -0.38, 7.6], [-8.81, -6.45, 7.83], [-11.01, -5.21, 8.67], [-11.01, -2.3, 9.98], [-8.81, -0.98, 10.73], [-15.41, 1.33, 11.0], [-11.01, -4.69, 11.27], [-8.8, -3.39, 11.99], [-8.8, -0.53, 13.38], [-15.41, 0.76, 14.14], [-11.0, -5.24, 14.38], [-8.8, -2.94, 14.62], [-11.0, -1.64, 15.38], [-15.41, 1.21, 16.77], [-11.0, -5.8, 17.52], [-8.8, -3.5, 17.77], [-11.0, -1.19, 18.01], [-11.0, -8.21, 18.77], [-11.0, -5.35, 20.15], [-8.83, -4.1, 20.95], [-10.95, -1.77, 21.17], [-10.99, -7.77, 21.38], [-8.79, -6.49, 22.21], [-8.89, -3.69, 23.61], [-10.95, -2.37, 24.7], [-11.05, -8.14, 24.5], [-8.72, -6.13, 24.92], [-10.86, -4.61, 26.5], [-11.87, 0.74, 46.83], [-10.63, -4.94, 46.84], [-12.86, -1.72, 46.38], [-8.03, -4.61, 46.39], [-10.22, -1.19, 46.45], [-15.79, 1.27, 46.46], [-5.59, -4.08, 45.48], [-8.53, 0.31, 45.49], [-8.27, -6.01, 45.6], [-11.45, -1.79, 45.56], [-10.46, 1.99, 45.56], [-6.72, -1.85, 45.58], [-11.17, -3.31, 45.08], [-13.42, 1.69, 45.17], [-11.66, -0.76, 44.31], [-9.18, -5.6, 44.29], [-8.71, -3.08, 44.43], [-14.27, -0.6, 44.45], [-11.54, 1.48, 43.38], [-11.45, -5.15, 43.39], [-8.65, -0.98, 43.23], [-16.35, -0.12, 43.2], [-13.94, -2.54, 42.95], [-6.84, -3.85, 42.93], [-8.25, -5.95, 42.05], [-11.55, -1.78, 42.07], [-5.41, -3.92, 42.12], [-8.73, 0.23, 42.15], [-10.0, -3.66, 42.07], [-13.34, 0.46, 42.07], [-10.19, 0.37, 41.42], [-10.7, -6.64, 41.38], [-13.06, -4.24, 41.06], [-11.98, 3.18, 41.03], [-8.12, -2.6, 40.84], [-14.85, -1.08, 40.84], [-12.1, 1.0, 39.93], [-10.87, -4.67, 39.94], [-12.66, -1.52, 39.73], [-8.24, -4.78, 39.74], [-10.03, -1.96, 39.36], [-15.03, 0.89, 39.39], [-5.37, -3.98, 38.66], [-8.67, 0.19, 38.64], [-8.19, -6.0, 38.66], [-11.49, -1.84, 38.63], [-10.22, 2.11, 38.64], [-6.92, -2.05, 38.65], [-11.73, -3.27, 37.9], [-13.33, 2.19, 37.94], [-11.54, -0.62, 37.55], [-9.36, -5.67, 37.57], [-8.8, -3.15, 37.36], [-14.17, -0.51, 37.35], [-11.42, 1.56, 36.45], [-11.55, -5.24, 36.46], [-8.69, -0.97, 36.26], [-16.37, -0.08, 36.24], [-13.99, -2.48, 35.91], [-6.89, -3.79, 35.88], [-8.25, -5.93, 35.15], [-11.55, -1.78, 35.18], [-5.43, -3.91, 35.15], [-8.73, 0.24, 35.18], [-10.0, -3.7, 35.17], [-13.31, 0.46, 35.16], [-10.19, 0.37, 34.45], [-10.7, -6.64, 34.42], [-13.06, -4.24, 34.09], [-11.98, 3.18, 34.07], [-8.12, -2.6, 33.88], [-14.85, -1.08, 33.87], [-12.1, 1.0, 32.97], [-10.87, -4.67, 32.97], [-12.66, -1.52, 32.76], [-8.24, -4.78, 32.77], [-10.03, -1.96, 32.39], [-15.03, 0.89, 32.43], [-5.41, -3.93, 31.71], [-8.66, 0.2, 31.72], [-8.17, -6.0, 31.7], [-11.48, -1.81, 31.67], [-10.2, 2.14, 31.59], [-6.95, -1.99, 31.78], [-11.77, -3.22, 30.9], [-13.33, 2.16, 30.96], [-11.54, -0.6, 30.59], [-9.33, -5.66, 30.61], [-8.72, -3.08, 30.44], [-14.14, -0.54, 30.4], [-11.44, 1.5, 29.34], [-11.49, -5.21, 29.62], [-8.64, -0.87, 29.39], [-16.31, -0.02, 29.15], [-14.44, -2.48, 28.79], [-6.57, -3.58, 29.41], [-8.22, -5.95, 28.25], [-11.48, -1.75, 28.13], [-5.48, -3.81, 28.22], [-8.73, 0.24, 28.18], [-9.74, -3.78, 28.05], [-13.34, 0.3, 28.23], [-10.19, 0.2, 27.5], [-10.88, -6.52, 27.53], [-12.62, -4.05, 27.58], [-12.89, 3.52, 27.19], [-7.89, -2.6, 26.93], [-14.91, -0.88, 27.0], [-6.37, 4.89, 46.83], [-5.13, -0.78, 46.84], [-7.36, 2.44, 46.38], [-2.53, -0.46, 46.39], [-4.72, 2.97, 46.45], [-10.29, 5.43, 46.46], [-0.08, 0.08, 45.48], [-14.04, -3.85, 45.49], [-2.77, -1.86, 45.6], [-5.95, 2.37, 45.56], [-4.96, 6.15, 45.56], [-12.23, -6.0, 45.58], [-5.67, 0.84, 45.08], [-7.91, 5.85, 45.17], [-6.16, 3.39, 44.31], [-3.67, -1.44, 44.29], [-3.2, 1.07, 44.43], [-8.77, 3.55, 44.45], [-6.04, 5.64, 43.38], [-5.94, -0.99, 43.39], [-3.14, 3.17, 43.23], [-10.85, 4.04, 43.2], [-8.44, 1.62, 42.95], [-1.33, 0.31, 42.93], [-2.75, -1.79, 42.05], [-6.05, 2.38, 42.07], [-10.91, -8.08, 42.12], [-14.23, -3.93, 42.15], [-4.5, 0.5, 42.07], [-7.84, 4.61, 42.07], [-4.69, 4.53, 41.42], [-5.2, -2.48, 41.38], [-7.56, -0.08, 41.06], [-6.48, 7.34, 41.03], [-2.62, 1.56, 40.84], [-9.35, 3.07, 40.84], [-6.6, 5.16, 39.93], [-5.37, -0.51, 39.94], [-7.16, 2.64, 39.73], [-2.74, -0.62, 39.74], [-4.53, 2.2, 39.36], [-9.53, 5.04, 39.39], [-10.87, -8.13, 38.66], [-14.17, -3.97, 38.64], [-2.68, -1.84, 38.66], [-5.98, 2.32, 38.63], [-15.72, -2.05, 38.64], [-12.42, -6.2, 38.65], [-6.22, 0.89, 37.9], [-7.83, 6.35, 37.94], [-6.04, 3.54, 37.55], [-3.85, -1.51, 37.57], [-3.29, 1.0, 37.36], [-8.67, 3.65, 37.35], [-5.92, 5.72, 36.45], [-6.05, -1.08, 36.46], [-3.18, 3.18, 36.26], [-10.86, 4.08, 36.24], [-8.49, 1.68, 35.91], [-1.39, 0.36, 35.88], [-2.75, -1.78, 35.15], [-6.04, 2.38, 35.18], [-10.94, -8.07, 35.15], [-14.24, -3.91, 35.18], [-4.5, 0.46, 35.17], [-7.8, 4.61, 35.16], [-4.69, 4.53, 34.45], [-5.2, -2.48, 34.42], [-7.56, -0.08, 34.09], [-6.48, 7.34, 34.07], [-2.62, 1.56, 33.88], [-9.35, 3.07, 33.87], [-6.6, 5.16, 32.97], [-5.37, -0.51, 32.97], [-7.16, 2.64, 32.76], [-2.74, -0.62, 32.77], [-4.53, 2.2, 32.39], [-9.53, 5.04, 32.43], [-10.85, -8.13, 31.73], [-14.18, -3.95, 31.76], [-2.67, -1.85, 31.7], [-5.99, 2.33, 31.66], [-15.73, -2.04, 31.67], [-12.37, -6.24, 31.73], [-6.23, 0.91, 30.92], [-7.81, 6.34, 30.99], [-6.06, 3.53, 30.56], [-3.85, -1.59, 30.6], [-3.27, 1.0, 30.5], [-8.7, 3.6, 30.33], [-5.91, 5.71, 29.53], [-6.06, -1.02, 29.46], [-3.02, 3.25, 29.49], [-10.68, 3.87, 28.77], [-8.47, 1.76, 28.74], [-1.36, 0.23, 28.97], [-2.93, -1.72, 28.2], [-6.06, 2.17, 28.07], [-10.96, -8.02, 28.16], [-14.1, -3.97, 28.27], [-4.32, 0.49, 28.28], [-7.63, 4.8, 27.94], [-4.25, 3.77, 27.27], [-5.19, -2.38, 27.56], [-7.56, -0.16, 27.13], [-6.46, 7.47, 26.98], [-2.57, 1.68, 27.31], [-9.21, 3.3, 26.7]], "relaxed_positions_A": [[-11.01, 4.29, 6.92], [-6.6, -2.72, 7.33], [-4.4, -0.38, 7.6], [-11.01, 1.86, 7.83], [-13.21, 3.1, 8.67], [-6.6, -2.3, 9.98], [-4.4, -0.98, 10.73], [-11.01, 1.33, 11.0], [-6.6, -4.69, 11.27], [-11.0, 4.93, 11.99], [-4.4, -0.53, 13.38], [-11.0, 0.76, 14.14], [-13.21, 3.07, 14.38], [-4.4, -2.94, 14.62], [-6.6, -1.64, 15.38], [-11.0, 1.21, 16.77], [-13.21, 2.51, 17.52], [-11.0, 4.82, 17.77], [-6.6, -1.19, 18.01], [-13.21, 0.11, 18.77], [-13.21, 2.96, 20.15], [-10.98, 4.29, 20.87], [-6.62, -1.78, 21.16], [-13.2, 0.54, 21.34], [-10.96, 1.85, 22.01], [-10.87, 4.65, 23.54], [-6.62, -2.44, 24.18], [-12.98, 0.04, 24.29], [-10.91, 2.21, 24.51], [-13.01, 3.37, 25.25], [-6.6, 4.29, 6.92], [-8.8, 5.59, 7.33], [-6.6, 7.93, 7.6], [-6.6, 1.86, 7.83], [-8.8, 3.1, 8.67], [-8.8, 6.01, 9.98], [-6.6, 7.33, 10.73], [-6.6, 1.33, 11.0], [-8.8, 3.62, 11.27], [-6.6, 4.93, 11.99], [-6.6, 7.78, 13.38], [-6.6, 0.76, 14.14], [-8.8, 3.07, 14.38], [-6.6, 5.38, 14.62], [-2.2, -1.64, 15.38], [-6.6, 1.21, 16.77], [-8.8, 2.51, 17.52], [-6.6, 4.82, 17.77], [-2.2, -1.19, 18.01], [-8.8, 0.11, 18.77], [-8.8, 2.96, 20.15], [-6.63, 4.28, 20.91], [-8.82, 6.6, 21.16], [-8.77, 0.53, 21.39], [-6.62, 1.88, 22.21], [-6.76, 4.72, 23.51], [-8.84, 6.11, 24.59], [-8.76, 0.06, 24.72], [-6.64, 2.43, 24.89], [-6.93, 5.61, 26.34], [-13.21, -4.02, 6.92], [-15.41, -2.72, 7.33], [-13.21, -0.38, 7.6], [-2.2, 1.86, 7.83], [-4.4, 3.1, 8.67], [-15.41, -2.3, 9.98], [-13.21, -0.98, 10.73], [-2.2, 1.33, 11.0], [-4.4, 3.62, 11.27], [-13.21, -3.39, 11.99], [-13.21, -0.53, 13.38], [-2.2, 0.76, 14.14], [-4.4, 3.07, 14.38], [-13.21, -2.94, 14.62], [-15.41, -1.64, 15.38], [-2.2, 1.21, 16.77], [-4.4, 2.51, 17.52], [-13.21, -3.5, 17.77], [-15.41, -1.19, 18.01], [-4.4, 0.11, 18.77], [-4.4, 2.96, 20.15], [-13.19, -4.02, 20.93], [-15.41, -1.77, 21.16], [-4.45, 0.55, 21.39], [-2.24, 1.84, 22.06], [-13.01, -3.62, 23.64], [-15.47, -2.25, 24.32], [-4.6, -0.08, 24.55], [-2.26, 2.27, 24.56], [-4.37, 3.65, 25.29], [-8.81, -4.02, 6.92], [-11.01, -2.72, 7.33], [-8.81, -0.38, 7.6], [-8.81, -6.45, 7.83], [-11.01, -5.21, 8.67], [-11.01, -2.3, 9.98], [-8.81, -0.98, 10.73], [-15.41, 1.33, 11.0], [-11.01, -4.69, 11.27], [-8.8, -3.39, 11.99], [-8.8, -0.53, 13.38], [-15.41, 0.76, 14.14], [-11.0, -5.24, 14.38], [-8.8, -2.94, 14.62], [-11.0, -1.64, 15.38], [-15.41, 1.21, 16.77], [-11.0, -5.8, 17.52], [-8.8, -3.5, 17.77], [-11.0, -1.19, 18.01], [-11.0, -8.21, 18.77], [-11.0, -5.35, 20.15], [-8.83, -4.09, 20.95], [-10.95, -1.77, 21.17], [-11.0, -7.76, 21.38], [-8.79, -6.48, 22.21], [-8.89, -3.69, 23.62], [-10.93, -2.35, 24.71], [-11.06, -8.15, 24.5], [-8.72, -6.13, 24.93], [-10.87, -4.63, 26.49], [-11.87, 0.74, 46.85], [-10.63, -4.94, 46.86], [-12.86, -1.72, 46.39], [-8.03, -4.61, 46.41], [-10.22, -1.19, 46.47], [-15.79, 1.27, 46.48], [-5.59, -4.08, 45.5], [-8.53, 0.31, 45.5], [-8.27, -6.01, 45.61], [-11.45, -1.79, 45.58], [-10.46, 1.99, 45.58], [-6.72, -1.85, 45.6], [-11.17, -3.31, 45.1], [-13.42, 1.69, 45.19], [-11.66, -0.76, 44.32], [-9.18, -5.6, 44.31], [-8.71, -3.08, 44.45], [-14.27, -0.6, 44.46], [-11.54, 1.48, 43.4], [-11.45, -5.15, 43.41], [-8.65, -0.98, 43.24], [-16.35, -0.12, 43.22], [-13.94, -2.54, 42.96], [-6.84, -3.85, 42.94], [-8.25, -5.95, 42.07], [-11.55, -1.78, 42.09], [-5.41, -3.92, 42.14], [-8.73, 0.23, 42.17], [-10.0, -3.65, 42.09], [-13.34, 0.46, 42.09], [-10.19, 0.37, 41.43], [-10.7, -6.64, 41.4], [-13.06, -4.24, 41.07], [-11.98, 3.19, 41.05], [-8.12, -2.6, 40.86], [-14.85, -1.08, 40.86], [-12.1, 1.01, 39.95], [-10.87, -4.67, 39.96], [-12.66, -1.52, 39.75], [-8.24, -4.78, 39.76], [-10.03, -1.96, 39.38], [-15.03, 0.89, 39.41], [-5.37, -3.97, 38.68], [-8.67, 0.19, 38.65], [-8.19, -5.99, 38.68], [-11.49, -1.83, 38.65], [-10.22, 2.11, 38.66], [-6.92, -2.05, 38.67], [-11.73, -3.27, 37.92], [-13.33, 2.2, 37.96], [-11.54, -0.62, 37.57], [-9.35, -5.67, 37.58], [-8.8, -3.15, 37.38], [-14.17, -0.51, 37.37], [-11.42, 1.56, 36.47], [-11.55, -5.24, 36.47], [-8.69, -0.97, 36.28], [-16.37, -0.08, 36.26], [-13.99, -2.48, 35.93], [-6.89, -3.79, 35.89], [-8.25, -5.93, 35.17], [-11.55, -1.77, 35.19], [-5.43, -3.91, 35.17], [-8.73, 0.25, 35.2], [-10.0, -3.7, 35.19], [-13.31, 0.46, 35.18], [-10.19, 0.37, 34.47], [-10.7, -6.64, 34.43], [-13.06, -4.24, 34.11], [-11.98, 3.19, 34.09], [-8.12, -2.6, 33.89], [-14.85, -1.08, 33.89], [-12.1, 1.01, 32.99], [-10.87, -4.67, 32.99], [-12.66, -1.52, 32.78], [-8.24, -4.78, 32.79], [-10.03, -1.96, 32.41], [-15.03, 0.89, 32.45], [-5.41, -3.94, 31.7], [-8.66, 0.2, 31.72], [-8.17, -6.0, 31.72], [-11.48, -1.81, 31.68], [-10.21, 2.16, 31.62], [-6.95, -1.98, 31.8], [-11.77, -3.22, 30.92], [-13.33, 2.17, 30.97], [-11.53, -0.6, 30.61], [-9.35, -5.66, 30.64], [-8.73, -3.09, 30.46], [-14.14, -0.55, 30.42], [-11.44, 1.49, 29.31], [-11.49, -5.2, 29.62], [-8.64, -0.9, 29.4], [-16.3, -0.02, 29.18], [-14.43, -2.49, 28.82], [-6.59, -3.57, 29.43], [-8.23, -5.94, 28.27], [-11.48, -1.77, 28.13], [-5.49, -3.81, 28.23], [-8.72, 0.24, 28.21], [-9.75, -3.8, 28.06], [-13.34, 0.29, 28.25], [-10.17, 0.18, 27.51], [-10.88, -6.53, 27.54], [-12.62, -4.06, 27.6], [-12.91, 3.54, 27.2], [-7.91, -2.57, 26.95], [-14.93, -0.88, 27.03], [-6.37, 4.89, 46.85], [-5.13, -0.78, 46.86], [-7.36, 2.44, 46.39], [-2.53, -0.46, 46.41], [-4.72, 2.97, 46.47], [-10.29, 5.43, 46.48], [-0.08, 0.08, 45.5], [-14.04, -3.84, 45.5], [-2.77, -1.85, 45.61], [-5.95, 2.37, 45.58], [-4.96, 6.15, 45.58], [-12.22, -6.0, 45.6], [-5.67, 0.84, 45.1], [-7.91, 5.85, 45.19], [-6.16, 3.39, 44.32], [-3.67, -1.44, 44.31], [-3.2, 1.07, 44.45], [-8.77, 3.56, 44.46], [-6.04, 5.64, 43.4], [-5.94, -0.99, 43.41], [-3.14, 3.17, 43.24], [-10.85, 4.04, 43.22], [-8.44, 1.62, 42.96], [-1.33, 0.31, 42.94], [-2.75, -1.79, 42.07], [-6.05, 2.38, 42.09], [-10.91, -8.08, 42.14], [-14.23, -3.93, 42.17], [-4.5, 0.5, 42.09], [-7.84, 4.62, 42.09], [-4.69, 4.53, 41.43], [-5.2, -2.48, 41.4], [-7.56, -0.08, 41.07], [-6.48, 7.34, 41.05], [-2.62, 1.56, 40.86], [-9.35, 3.08, 40.86], [-6.6, 5.16, 39.95], [-5.37, -0.51, 39.96], [-7.15, 2.64, 39.75], [-2.74, -0.62, 39.76], [-4.53, 2.2, 39.38], [-9.53, 5.05, 39.41], [-10.87, -8.13, 38.68], [-14.17, -3.97, 38.65], [-2.68, -1.84, 38.68], [-5.98, 2.32, 38.65], [-15.72, -2.05, 38.66], [-12.42, -6.2, 38.67], [-6.22, 0.89, 37.92], [-7.83, 6.35, 37.96], [-6.04, 3.54, 37.57], [-3.85, -1.51, 37.58], [-3.29, 1.01, 37.38], [-8.67, 3.65, 37.37], [-5.92, 5.72, 36.47], [-6.05, -1.08, 36.47], [-3.18, 3.19, 36.28], [-10.86, 4.08, 36.26], [-8.49, 1.68, 35.93], [-1.39, 0.37, 35.89], [-2.75, -1.78, 35.17], [-6.04, 2.38, 35.19], [-10.94, -8.07, 35.17], [-14.24, -3.91, 35.2], [-4.5, 0.46, 35.19], [-7.8, 4.61, 35.18], [-4.69, 4.53, 34.47], [-5.2, -2.48, 34.43], [-7.56, -0.08, 34.11], [-6.48, 7.34, 34.09], [-2.62, 1.56, 33.89], [-9.35, 3.08, 33.89], [-6.6, 5.16, 32.99], [-5.37, -0.51, 32.99], [-7.15, 2.64, 32.78], [-2.74, -0.62, 32.79], [-4.53, 2.2, 32.41], [-9.53, 5.05, 32.45], [-10.84, -8.14, 31.73], [-14.18, -3.97, 31.76], [-2.67, -1.85, 31.72], [-5.99, 2.33, 31.68], [-15.73, -2.03, 31.69], [-12.38, -6.23, 31.75], [-6.23, 0.91, 30.94], [-7.8, 6.35, 31.02], [-6.06, 3.54, 30.59], [-3.85, -1.59, 30.62], [-3.27, 1.0, 30.52], [-8.71, 3.61, 30.33], [-5.91, 5.71, 29.54], [-6.06, -1.02, 29.48], [-3.02, 3.24, 29.5], [-10.7, 3.86, 28.79], [-8.5, 1.75, 28.8], [-1.36, 0.23, 29.0], [-2.94, -1.71, 28.2], [-6.07, 2.15, 28.08], [-10.96, -8.03, 28.19], [-14.1, -3.98, 28.29], [-4.31, 0.49, 28.31], [-7.65, 4.78, 27.97], [-4.27, 3.79, 27.29], [-5.19, -2.37, 27.58], [-7.52, -0.12, 27.18], [-6.47, 7.44, 27.03], [-2.56, 1.7, 27.34], [-9.23, 3.29, 26.72]], "largest_force_eV_per_A": 0.076}, "notes_on_the_results": {"warnings": ["The joined cell has rearranged, moving an atom of Mg in SrMg₂As₂ by 2.8 Å, and another search could end elsewhere."]}, "run_times": ["structure search with the learned potential PET-MAD and D3 (336 atoms): 1,399 s on 16 vCPUs (AMD EPYC).", "r²SCAN+rVV10 potentials and edges of a bulk crystal in our DFT code, 2 runs (5 to 36 atoms): 5 to 10 s each on 16 vCPUs (AMD EPYC).", "HSE06 band edges of a bulk crystal in our DFT code (5 atoms): 12 s on 16 vCPUs (AMD EPYC).", "HSE06 band edges of a bulk crystal in our DFT code (36 atoms): 8 s on 60 vCPUs (AMD EPYC).", "r²SCAN+rVV10 relaxation of a slab in our DFT code, 7 runs (120 to 336 atoms): 152 to 3,081 s each on 16 vCPUs (Intel Xeon).", "r²SCAN+rVV10 single point of a slab in our DFT code, 7 runs (120 to 336 atoms): 117 to 1,299 s each on 16 vCPUs (Intel Xeon)."]}